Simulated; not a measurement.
{"reaction": "MoO2Br2 + cyclo[OSiH2OSiH2OSiH2OSiH2] → MoO2(OSiH2OSiH2OSiH2OSiH2Br)Br", "site": "cyclo[OSiH2OSiH2OSiH2OSiH2] stands for a siloxane ring of four Si. The surface is silica.", "what": "Exchange, which opens the ring. It breaks Mo–Br and Si–O, and makes Mo–O and Si–Br.", "about": "In area-selective deposition, unwanted growth often starts at a few sites or flaws of the surface that should stay bare. This is one first reaction at such a site, of a precursor, a fragment of one, an inhibitor, a co-reactant or a by-product. The second reactant is a small molecule that stands for one site of a surface, and its other groups only cap the bonds that would go on into the solid. It's free in the gas, so it lacks the solid's stiffness, crowding and neighbouring sites, and a cap that bends round and binds can set a value or a trend. Each molecule is taken as a monomer, though some dimerise, as many of Al's do. The entropies and rates are those of two free molecules, so they don't give a chance of sticking to a surface. The reaction was listed by rule, so the same pair may react faster in another way, and its molecules may never have been made. A complex may be held by a cap, and needn't be the lowest. Formulas show which atoms were joined at the start, and no multiple bonds.", "method": {"program": "PySCF 2.15.1, in Gaussian basis sets with density fitting. Elements beyond Kr have scalar-relativistic core potentials, and lighter ones no relativity.", "search": "The learned potential OrbMol-v2 searched each molecule's shapes, conformers and spins. It sought the path from random guesses with the bonds half made, and by drawing the free molecules together, and followed each saddle down on both sides. Isomers of one complex are taken to interconvert freely.", "structures": "The lowest few forms of each molecule and the lowest path's saddles were relaxed in ωB97X-D3(BJ), in def2-TZVP with def2-SVP on C and H. So were that path's intermediates, and the reactants' complex and the deepest one where the potential binds them by over 34 kJ/mol, in one whole spin. That functional also gave the harmonic vibrations (by finite differences), the dipoles, the Mayer bond orders and the Hirshfeld charges, whose free atoms are spherical, spin-restricted Hartree–Fock ones.", "energies": "Single points on those structures in def2-TZVPD, with no counterpoise correction. ωB97M-V is the main method, and each molecule has the spin that is lowest in it. Open shells are unrestricted, and so is a singlet saddle, pair's complex or molecule with a partly filled d shell, where ωB97X-D3(BJ) finds that lower. Those states were tested for stability only in that functional, from which the others start. The d⁰ molecules of Cr, Ru and Os were tested too, unless a doubt says otherwise, but are taken as open shells only where all four functionals prefer that by 8 kJ/mol or more, since exact exchange favours it. Other singlet molecules are restricted and untested. r²SCAN has no exact exchange, and usually puts barriers too low. Spin–orbit coupling is left out, but for the levels of free O, OH and halogen atoms, which are from separate first-order PBE0 runs in our DFT code.", "thermal_terms": "Ideal gases at 1 bar, of rigid rotors with unscaled harmonic vibrations, each in one conformer. The entropy of modes under about 100 cm⁻¹ is damped by Grimme's formula. All the methods share these terms.", "rates": "Transition-state theory from the free reactants over each saddle, with Eckart's tunnelling. That is in series with their meeting, as hard spheres 5 Å across, and with the products' parting, by detailed balance with such a meeting (or for a single product, with its falling apart at kT/h). They're forward rates, in the limit of high pressure, with any complex in a steady state. An error of 10 kJ/mol changes one eightfold at 300 °C. The shared entropies' error can be tenfold too, and isn't in the spread."}, "known_errors": ["Against measurements on small molecules, ωB97M-V missed three of our five marks. Its reaction enthalpies are off by 7 kJ/mol on average (8%) in 27 cases with no transition metal, which passed, and by 20 (24%) in 14 with one, which missed. Its 16 rates of abstraction are off threefold on average, which passed. Its 12 other rates are off twentyfold, and their changes between like cases by 106%, which missed. The worst are its only two of transition metals: Ti(NMe2)4 with NH3 is ten million times too slow, for no known reason, and Fe(CO)4 with H2, which changes spin, 20,000 times too fast. Its 20 activation energies are off by 7 kJ/mol (42%), which missed. In that order CCSD(T), which lacks that Ti case, is off by 6%, 16%, elevenfold, eightfold and 21%. Four more cases have no calculated rate. Nearly all the rates are of silanes and germanes, and none is of Mo, W, Ru, Rh or Ir, nor of an exchange between centres, a silylation, an addition to an oxo or a transfer of O.", "In 47 random cases with a rate, most of them small, a separate search from other random starts gave one over ten times higher in 1 (2%), by 300,000 times, and over ten times lower in 2.", "DFT refines only the potential's lowest saddle for a stage, unless that fails. ", "No site's model was checked against a measurement on a surface. So a small difference between two sites may be chance."], "molecules": {"MoO2Br2": {"spin": "singlet", "reacting_bonds": ["Mo–Br 2.38 Å, order 1.03"], "charges_e": ["Mo +0.83"], "dipole_D": 1.25, "symmetry_number": 2}, "cyclo[OSiH2OSiH2OSiH2OSiH2]": {"spin": "singlet", "reacting_bonds": ["Si–O 1.63 Å, order 1.12"], "charges_e": ["Si +0.50"], "dipole_D": 0.0, "symmetry_number": 4}, "MoO2(OSiH2OSiH2OSiH2OSiH2Br)Br": {"spin": "singlet", "reacting_bonds": ["Mo–O 1.86 Å, order 0.88", "Si–Br 2.20 Å, order 1.16"], "charges_e": ["Mo +0.93", "Si +0.36"], "dipole_D": 2.85, "symmetry_number": 1}}, "the_parted_bond_in_the_product": "Mo–Br 5.17 Å, order 0.00", "reaction_enthalpy_at_298_K_kJ_mol": {"ωB97M-V": 2.4, "PW6B95-D3(BJ)": -1.6, "PBE0-D3(BJ)": 3.5, "r²SCAN-D4": 9.4, "range": "11.0 kJ/mol, of values near zero", "signs": "too near zero to tell"}, "of_which_zero_point_kJ_mol": 3.7, "reaction_entropy_at_298_K_J_mol_K": -186.9, "ωB97M-V_reaction_free_energy_at_1_bar_kJ_mol": {"100 °C": 72.7, "200 °C": 92.1, "300 °C": 111.3, "400 °C": 130.3}, "paths": [{"whole_spin": "singlet", "tries": 128, "path": "The lowest found. A lower one may exist.", "stages": [{"saddle_between": "the reactants' complex and the product, by descents in DFT", "imaginary_mode_cm-1": "39i", "enthalpy_over_the_free_reactants_at_298_K_kJ_mol": {"ωB97M-V": 85.4, "PW6B95-D3(BJ)": 81.0, "PBE0-D3(BJ)": 82.9, "r²SCAN-D4": 92.5, "range": "11.5 kJ/mol, 13% of their mean size", "signs": "agree"}, "of_which_zero_point_kJ_mol": 4.5, "entropy_at_298_K_J_mol_K": -209.6, "parting": ["Mo–Br 2.63 Å, order 0.60", "Si–O 1.92 Å, order 0.56"], "forming": ["Mo–O 2.05 Å, order 0.43", "Si–Br 2.43 Å, order 0.69"], "charge_on_the_first_reactants_atoms_e": 0.07, "structure_Å": "Mo 0.00 0.00 0.00; Br -1.97 0.23 1.73; Br -1.43 1.47 -1.31; O 1.47 0.74 -0.27; O -0.02 -1.41 -0.87; O 1.77 1.88 4.58; Si 2.28 1.96 3.02; H 1.11 2.28 2.16; H 3.34 2.97 2.91; O 2.88 0.51 2.55; Si 2.26 -0.92 2.09; H 2.43 -1.96 3.13; H 2.85 -1.35 0.81; O 0.60 -0.73 1.82; Si -0.61 -1.05 3.28; H -1.78 -0.93 4.19; H -0.54 -2.49 2.97; O 0.55 -0.44 4.28; Si 0.83 0.78 5.33; H 1.55 0.24 6.50; H -0.46 1.42 5.72"}], "lowest_complexes_found": [{"what": "the reactants' complex", "enthalpy_over_the_free_reactants_at_298_K_kJ_mol": {"ωB97M-V": -27.3, "PW6B95-D3(BJ)": -35.7, "PBE0-D3(BJ)": -26.7, "r²SCAN-D4": -25.7, "range": "10.0 kJ/mol, 35% of their mean size", "signs": "agree"}, "entropy_at_298_K_J_mol_K": -188.6, "parting": ["Mo–Br 2.39 Å, order 1.08", "Si–O 1.65 Å, order 1.03"], "forming": ["Mo–O 2.92 Å, order 0.09", "Si–Br 4.19 Å, order 0.00"], "charge_on_the_first_reactants_atoms_e": 0.08}]}], "rates": {"°C": [100, 200, 300, 400], "log10_rate_constant_cm3_per_molecule_and_s": {"ωB97M-V": [-29.3, -26.6, -24.7, -23.4], "PW6B95-D3(BJ)": [-28.7, -26.1, -24.3, -23.1], "PBE0-D3(BJ)": [-29.0, -26.3, -24.5, -23.2], "r²SCAN-D4": [-30.3, -27.4, -25.4, -24.0], "range": [1.6, 1.3, 1.1, 0.9]}, "ωB97M-V_log10_chance_per_collision": [-19.6, -16.9, -15.2, -13.9], "ωB97M-V_limited_at_300_°C_by": "a saddle", "ωB97M-V_tunnelling_factor_at_the_highest_saddle": [1.0, 1.0, 1.0, 1.0]}, "run_times": ["search over shapes, conformers and spins, with the learned potential OrbMol-v2, 3 runs (5 to 21 atoms): 17 to 108 s each on 4 vCPUs (AMD EPYC, Intel Xeon).", "ωB97X-D3(BJ) relaxations and vibrations, and single points in four functionals, in PySCF (5 atoms): 280 s on 8 vCPUs (AMD EPYC).", "ωB97X-D3(BJ) relaxations and vibrations, and single points in four functionals, in PySCF (16 atoms): 630 s on 16 vCPUs (AMD EPYC).", "ωB97X-D3(BJ) relaxations and vibrations, and single points in four functionals, in PySCF (21 atoms): 7,664 s on 32 vCPUs (AMD EPYC).", "search for a reaction's path, with the learned potential OrbMol-v2, 2 runs (21 atoms): 612 to 664 s each on 16 vCPUs (AMD EPYC).", "ωB97X-D3(BJ) saddle search and vibrations, and single points in four functionals, in PySCF (21 atoms): 11,543 s on 32 vCPUs (AMD EPYC).", "ωB97X-D3(BJ) relaxation of a complex, its vibrations, and single points in four functionals, in PySCF (21 atoms): 4,730 s on 32 vCPUs (AMD EPYC)."]}